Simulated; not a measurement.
{"series": "Thermal ALD from TiBr4 and Al(CH3)3", "what_changes": "the film or its face", "about": "These values are gathered from the members' own records, and the series may have further members that aren't given here. A pair of members is compared in the methods that have both. The methods disagree on it if two put it in opposite orders, each by more than any stated margin, and it's otherwise too close to tell if one is within that margin. Signs are counted likewise. A percentage is null where the mean size is within the margin. Agreement between methods doesn't show that they're right.", "quantities": [{"quantity": "the width of the film's window of self-limited growth up to 400 °C, in K (25 for each temperature in it)", "methods_and_checks": ["Our own mean-field simulations of thermal ALD on one face of the film, every 25 °C from 50 to 650 °C, with rate constants from plane-wave DFT: rev-vdW-DF2's structures and vibrations, and each functional's single points. Doses are 10 Pa of the precursor for 2 s and 100 Pa of each co-reactant for 10 s. optB88-vdW is close kin to rev-vdW-DF2, and RPBE has no dispersion, which can give a molecule a false barrier to landing. The model has only the film's own surface and buries free carbon only where a quantity says so, so it can miss the decomposition that ends a real window. It assumes that by-products never return, so that an uphill cycle can run, that a dose of Si or B limits itself, and that just one layer of a compound film can react in a cycle, and mixes freely. It also assumes that H and a co-reactant's own species don't crowd the precursor's, though in DFT's layers they do. Many windows rest on that, so a note gives rev-vdW-DF2's value with shared crowding where it differs. Each cycle has its own list of steps, whose choice can change a carbon-bearing precursor's growth hundreds of times, and decide whether there is any. A full layer can jam, since a step's products need their whole size in it, which can give a false lack of growth. Growth can be very sensitive to those sizes: making one residue 7% smaller cut one cycle's a hundredfold, and giving fragments that differ only in H their own sizes, in place of one, moved some onsets by over 200 K, in several functionals alike. Growth counts as the film's where it's near its composition, the precursor doesn't go on depositing with its residues, and no one foreign solid stays favoured, with over one atom a nm² of its foreign elements on the face, through all the doses (in unlimited growth, the precursor's) of the last cycle, or of most of the last ones where they swing. One usually is after some dose, so a real film may be impure. Growth doesn't count as self-limited where a longer dose of the precursor, or of a co-reactant with Al or Zn, was found to raise the deposit steeply, to several layers. All four functionals put every checked deposition from a halide, a carbonyl or RuO4 too far uphill, by about half of its enthalpy's mean size, so a lack of growth, or etching, may be false even where they agree. This model missed our pass mark against published processes (70% of each outcome right, and temperatures within 50 K, better than guessing their median and 75% in order). So did an earlier version, whose cases guided its changes. It ran at its own doses, on flat faces, and is fitted to no case, but wasn't built blind to any. Growth counted, self-limited or not, at any temperature that the paper tried, unless one foreign solid stayed favoured. The figures are rev-vdW-DF2's. Its new cases are too few for a pass. Of 6 processes that grew the metal, it grew it in 3, but all of those are just old cases with one more dose. In 6 that grew an oxide or a nitride, it grew no metal, but nothing else either. For 7 precursors, its temperatures of decomposition were a mean 219 K from the published ones (42% of the absolute temperature; +162 K with its sign), or 120 K (23%; +40 K) if their carbon can become graphite, against 85 K for guessing their median. Many of the published ones are only upper bounds, and one is disputed. On the old cases, which are no test of the changes, it grew the metal in 19 of the 24 that did (RPBE in 4, and rev-vdW-DF2 in 2 if every adsorbate crowds every other), and wrongly in 3 of the 11 that didn't. It was off by 78 K (16%; +58 K) in 18 lowest reported temperatures of growth, against 47 K for guessing, and by 267 K (50%; +255 K) in 8 of decomposition, or 126 K (24%; +37 K) with graphite, against 86 K. Temperatures outside 50 to 650 °C count as those ends, and without graphite 9 of the 15 precursors didn't decompose below 650 °C. Most of the processes that grew the metal burn the ligands of Ru, Rh or Ir, and none confirms the model's growth from a chloride, or of a silicide or an aluminide. The model also missed our pass mark on published processes for Co, Cu, Ni, Pt, W and four nitrides, with no silicide or aluminide among them. They were listed beforehand, but the model was then changed after runs on closely related cycles, and a few weren't calculated. In rev-vdW-DF2 it grew the metal in 13 of 15 that did (7 if every adsorbate crowds every other, and 4 in RPBE), though two of those were only a Cu precursor's own decomposition. The count stayed at 13 until more of nitrogen's steps were added, which made it 14, but that came after these results had been seen, so the gain is no test. It grew the metal in just 2 of 12 more that had been set aside as poorer tests. It grew a conducting nitride in 2 of 10 that did, and only from 450 °C. Of 28 that gave an oxide, another nitride or nothing, it wrongly grew the conductor in 11 (4 with that crowding), and nothing in 14. With O₂ or O₃ as the only co-reactant, all 12 processes of Co, Cu, Ni and W really gave oxides, but it gave the metal in 7. It was off by a mean 122 K (23% of the absolute temperature; +89 K with its sign) in 11 lowest reported temperatures of growth, most of all on the nitrides, against 79 K for guessing their median. In 11 temperatures of decomposition, many only bounds and none on Cu or Ni, it was off by 264 K (51%; +264 K), or 135 K (26%; +84 K) with graphite, against 66 K. Those figures count as 650 °C the 2 that didn't grow below that, and the 7 that didn't decompose (1 with graphite)."], "members": [{"member": "Al₃Ti(110)", "note": "TiBr3 leaves as fast as its vapour pressure in the model allows at 175 to 200 °C in rev-vdW-DF2; 200 to 225 and 275 °C in r²SCAN+rVV10; 200 to 250 °C in optB88-vdW. That rate is an upper bound, and the pressure can be several powers of ten off, so any etching, onset or end of growth there is unsure. Up to 400 °C the film is etched as TiBr3 in only some functionals (300 °C in r²SCAN+rVV10; 350 to 400 °C in optB88-vdW; 175 to 400 °C in RPBE), so that may be their error. At 175 °C that gas's vapour pressure is about 1e-5 Pa in rev-vdW-DF2, 1e-6 Pa in r²SCAN+rVV10, 1e-6 Pa in optB88-vdW and 1e11 Pa in RPBE. In rev-vdW-DF2 at 250 and 325 to 350 °C a dose converts or removes nearly all of the main solid in the one layer within reach, so with a deeper reach it might go on. Near or below the simulated amounts of C*, DFT's layers rebuild the face or react, so their saturation is unsure, and a real face may go on reacting.", "rev-vdW-DF2": 0.0, "r²SCAN+rVV10": 0.0, "optB88-vdW": 0.0, "RPBE": 0.0}, {"member": "γ-TiAl(110)", "note": "TiBr3 leaves as fast as its vapour pressure in the model allows at 200 °C in r²SCAN+rVV10; 200 to 225 °C in optB88-vdW. That rate is an upper bound, and the pressure can be several powers of ten off, so any etching, onset or end of growth there is unsure. Up to 400 °C the film is etched as TiBr3 in only some functionals (125 to 400 °C in RPBE), so that may be their error. At 125 °C that gas's vapour pressure is about 1e-7 Pa in rev-vdW-DF2, 1e-9 Pa in r²SCAN+rVV10, 1e-9 Pa in optB88-vdW and 1e11 Pa in RPBE. Near or below the simulated amounts of C*, DFT's layers rebuild the face or react, so their saturation is unsure, and a real face may go on reacting.", "rev-vdW-DF2": 0.0, "r²SCAN+rVV10": 0.0, "optB88-vdW": 0.0, "RPBE": 0.0}], "agreement": {"margin": 25.0, "all methods but RPBE": {"on_each_member's_sign": {"agree": 0, "disagree": 0, "too_close_to_tell": 2}, "on_each_pair's_order": {"agree": 0, "disagree": 0, "too_close_to_tell": 1}}, "all methods": {"on_each_member's_sign": {"agree": 0, "disagree": 0, "too_close_to_tell": 2}, "on_each_pair's_order": {"agree": 0, "disagree": 0, "too_close_to_tell": 1}}, "r²SCAN+rVV10 against rev-vdW-DF2": {"on_each_member's_sign": {"agree": 0, "disagree": 0, "too_close_to_tell": 2}, "on_each_pair's_order": {"agree": 0, "disagree": 0, "too_close_to_tell": 1}, "mean_difference": 0.0, "mean_absolute_difference_as_percent_of_the_mean_size": null, "mean_absolute_difference_in_changes_between_members_as_percent_of_their_mean_size": null}, "optB88-vdW against rev-vdW-DF2": {"on_each_member's_sign": {"agree": 0, "disagree": 0, "too_close_to_tell": 2}, "on_each_pair's_order": {"agree": 0, "disagree": 0, "too_close_to_tell": 1}, "mean_difference": 0.0, "mean_absolute_difference_as_percent_of_the_mean_size": null, "mean_absolute_difference_in_changes_between_members_as_percent_of_their_mean_size": null}, "RPBE against rev-vdW-DF2": {"on_each_member's_sign": {"agree": 0, "disagree": 0, "too_close_to_tell": 2}, "on_each_pair's_order": {"agree": 0, "disagree": 0, "too_close_to_tell": 1}, "mean_difference": 0.0, "mean_absolute_difference_as_percent_of_the_mean_size": null, "mean_absolute_difference_in_changes_between_members_as_percent_of_their_mean_size": null}}}]}